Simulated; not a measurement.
{"material": "amorphous Si₆₃Ta₃₇ oxynitride with 12% N", "family": "silicate, aluminate and oxynitride glasses", "design": {"Al": 0, "Mg": 0, "Sr": 0, "La": 0, "Y": 0, "Sc": 0, "Ta": 37, "Ti": 0, "nitrogen": 12}, "nominal_atomic_percent": {"Si": 20.58, "Ta": 12.09, "O": 59.25, "N": 8.08}, "method": "One small cell of this glass, which a learned potential quenched from the melt. r²SCAN in the DFT code relaxed the atoms without spin, in a cell whose volume the potential had set, and HSE06 was run on the result. A gap lies between a cell's highest filled and lowest empty levels at Γ, so tail and defect states count. The formation energy is from the elements' crystals and O₂ and N₂ molecules, with no correction. The quench is many orders of magnitude faster than any real melt's, and the glass has no hydrogen or pores, so a deposited film may be denser or lighter. This composition may crystallise, unmix or lose nitrogen when it is really melted.", "check_against_measurements": "None of these values has been checked against measurements.", "atoms_in_the_cell": {"N": 6, "O": 48, "Si": 16, "Ta": 10}, "shows_crystalline_order": false, "formation_energy_ev_per_atom": -2.69, "r2scan_gap_ev": 3.218, "hse06_gap_ev": 4.152, "relaxation": {"converged": true, "steps": 8, "energy_change_ev": -0.186, "largest_force_left_ev_per_angstrom": 0.028}, "structure_from_the_learned_potential": {"cubic_cell_side_angstrom": 10.698, "positions_angstrom": {"N": [[1.753, 10.377, 10.657], [9.936, 9.249, 10.433], [7.818, 1.271, 2.69], [2.447, 5.289, 9.156], [3.433, 5.604, 2.499], [8.879, 2.872, 7.579]], "O": [[9.258, 6.542, 2.315], [2.1, 4.98, 4.975], [6.549, 0.277, 0.466], [0.182, 8.656, 1.961], [0.27, 9.323, 5.356], [5.16, 6.661, 9.281], [9.165, 2.325, 4.907], [6.144, 7.24, 5.262], [4.011, 8.998, 8.19], [8.186, 2.342, 10.183], [4.402, 9.289, 5.603], [10.199, 5.63, 4.66], [8.121, 0.028, 9.033], [1.971, 7.803, 3.644], [4.444, 0.768, 7.106], [3.525, 6.608, 6.731], [2.11, 2.697, 9.86], [2.48, 10.552, 3.541], [5.156, 4.836, 5.005], [0.394, 3.566, 6.173], [2.618, 1.75, 1.76], [2.716, 7.863, 1.146], [10.354, 4.072, 9.469], [6.464, 9.536, 4.005], [7.941, 6.99, 10.411], [10.403, 9.745, 7.903], [6.225, 2.792, 6.898], [7.779, 9.01, 1.766], [7.351, 5.117, 6.484], [1.686, 7.752, 9.072], [2.175, 10.23, 6.813], [4.52, 7.969, 3.25], [7.086, 4.439, 8.911], [5.964, 5.485, 1.147], [10.515, 1.978, 1.287], [0.09, 1.086, 6.498], [10.54, 0.354, 3.35], [10.673, 6.714, 10.583], [3.232, 2.36, 4.23], [7.597, 5.415, 3.961], [4.852, 0.654, 2.745], [0.44, 5.921, 7.143], [9.45, 3.93, 2.762], [10.388, 1.271, 9.401], [4.786, 3.55, 2.589], [5.891, 1.545, 9.121], [4.197, 4.106, 0.05], [4.047, 3.197, 8.238]], "Si": [[3.78, 9.991, 6.922], [5.112, 2.04, 7.816], [9.469, 2.691, 9.213], [6.561, 5.677, 5.165], [4.547, 4.717, 1.521], [3.215, 3.82, 9.477], [9.959, 2.438, 6.282], [7.181, 1.047, 9.923], [0.629, 5.094, 5.707], [9.709, 10.388, 9.224], [7.406, 3.783, 7.41], [9.138, 5.368, 3.429], [3.151, 7.302, 2.634], [0.582, 10.269, 6.658], [5.362, 8.497, 4.555], [3.366, 1.169, 3.092]], "Ta": [[9.478, 1.979, 3.012], [6.615, 10.612, 2.372], [3.649, 4.257, 4.078], [9.097, 7.974, 1.025], [0.612, 5.745, 9.064], [1.207, 8.596, 0.102], [1.369, 1.472, 0.376], [0.928, 9.482, 3.585], [6.571, 5.809, 10.097], [3.465, 7.123, 8.375]]}}, "structure_relaxed_by_dft": {"cubic_cell_side_angstrom": 10.698, "positions_angstrom": {"N": [[1.777, 10.369, 10.65], [9.946, 9.226, 10.408], [7.765, 1.299, 2.722], [2.452, 5.291, 9.176], [3.448, 5.583, 2.522], [8.88, 2.875, 7.57]], "O": [[9.244, 6.54, 2.314], [2.109, 5.008, 5.0], [6.574, 0.246, 0.468], [0.176, 8.672, 1.966], [0.295, 9.333, 5.354], [5.183, 6.647, 9.272], [9.172, 2.328, 4.885], [6.135, 7.235, 5.261], [4.05, 9.036, 8.189], [8.172, 2.313, 10.165], [4.396, 9.277, 5.589], [10.2, 5.632, 4.662], [8.123, 0.004, 9.002], [1.972, 7.824, 3.658], [4.455, 0.788, 7.05], [3.452, 6.701, 6.793], [2.104, 2.675, 9.853], [2.486, 10.568, 3.558], [5.167, 4.836, 5.015], [0.395, 3.585, 6.158], [2.577, 1.76, 1.779], [2.694, 7.835, 1.156], [10.344, 4.043, 9.467], [6.444, 9.527, 3.968], [7.904, 7.022, 10.433], [10.413, 9.736, 7.887], [6.222, 2.814, 6.922], [7.85, 9.065, 1.776], [7.366, 5.113, 6.47], [1.678, 7.766, 9.036], [2.191, 10.235, 6.839], [4.516, 7.95, 3.236], [7.125, 4.46, 8.921], [5.957, 5.444, 1.136], [10.486, 1.924, 1.275], [0.109, 1.101, 6.482], [10.534, 0.373, 3.353], [0.007, 6.705, 10.58], [3.237, 2.371, 4.237], [7.601, 5.418, 3.947], [4.836, 0.655, 2.717], [0.429, 5.928, 7.16], [9.457, 3.917, 2.767], [10.385, 1.261, 9.379], [4.762, 3.515, 2.606], [5.874, 1.495, 9.118], [4.176, 4.075, 0.063], [4.056, 3.191, 8.257]], "Si": [[3.794, 10.005, 6.904], [5.115, 2.036, 7.816], [9.456, 2.668, 9.2], [6.576, 5.681, 5.156], [4.544, 4.676, 1.531], [3.201, 3.804, 9.487], [9.961, 2.45, 6.264], [7.184, 1.002, 9.9], [0.625, 5.121, 5.721], [9.708, 10.364, 9.204], [7.414, 3.797, 7.416], [9.151, 5.362, 3.422], [3.129, 7.291, 2.654], [0.594, 10.28, 6.651], [5.354, 8.487, 4.538], [3.367, 1.189, 3.093]], "Ta": [[9.461, 1.969, 3.001], [6.605, 10.628, 2.372], [3.646, 4.267, 4.097], [9.11, 7.994, 1.037], [0.613, 5.706, 9.085], [1.222, 8.602, 0.088], [1.361, 1.463, 0.381], [0.934, 9.503, 3.59], [6.575, 5.819, 10.108], [3.476, 7.206, 8.431]]}}, "run_times": ["a learned potential's quench at 7 K/ps in LAMMPS, 4 melts to a run, 4 runs (398 to 401 atoms): 3,305 to 4,021 s each on 4 vCPUs (AMD EPYC).", "a learned potential's quench of 6 small cells in LAMMPS (80 atoms): 174 s on 4 vCPUs (AMD EPYC).", "r²SCAN relaxation, 6 runs (79 to 80 atoms): 81 to 176 s each on 16 vCPUs (Intel Xeon).", "r²SCAN single point, 6 runs (79 to 80 atoms): 7 to 25 s each on 16 vCPUs (Intel Xeon).", "HSE06 single point, 6 runs (79 to 80 atoms): 20 to 44 s each on 16 vCPUs (Intel Xeon)."]}